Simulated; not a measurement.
{"series": "On bare bixbyite Y₂O₃(111), MF₄ hands one F to one Y atom, while the rest of it bonds to an O atom", "what_changes": "the central atom M", "about": "These values are gathered from the members' own records, and the series may have further members that aren't given here. A pair of members is compared in the methods that have both. The methods disagree on it if two put it in opposite orders, each by more than any stated margin, and it's otherwise too close to tell if one is within that margin. Signs are counted likewise. A percentage is null where the mean size is within the margin. Agreement between methods doesn't show that they're right.", "quantities": [{"quantity": "the adsorption energy, in eV", "methods_and_checks": ["A model of a step in thermal atomic layer etching. Materials and reagents are varied systematically, so this pair needn't be a known or workable etch. A star marks what is bound to the surface. Each gas is the one written molecule, though some would condense or form dimers, as those of Al and Ga do strongly. Plane-wave PAW DFT on slabs in the DFT code, with no zero-point terms. A learned potential proposed the structures, r²SCAN+rVV10 converged them, and any other method is a single point on those. This sort of step hasn't been checked against measurements on surfaces. RPBE has no dispersion term, so can put a state that dispersion binds, as it does a large adsorbed molecule, far too high. The methods' agreement is therefore also counted without it. A search with twice the effort and another seed led DFT to a highest saddle or a product over 0.1 eV lower in 8 of 28 repeated cases (by up to 1.19 eV), and to another sort of outcome in 3. On bare oxides alone, it found a lower one in 4 of 7. Products in which the halogen has also taken the site of one of the surface's O weren't sought, so the series leave out the few that turned up. "], "members": [{"member": "C", "note": "O* + CF₄ → O–CF₃* + F*. The ligand lands beside the reacting atom.", "r²SCAN+rVV10": -0.42, "HSE06-D3(BJ)": -0.31, "rev-vdW-DF2": -0.28, "RPBE": 0.18, "ωB97M-V": -0.4}, {"member": "Si", "note": "O* + SiF₄ → O–SiF₃* + F*. The gas is bound as an adduct, by its Si to the surface's O. The ligand lands beside the reacting atom. Its own record lists a doubt.", "r²SCAN+rVV10": -2.46, "HSE06-D3(BJ)": -2.49, "rev-vdW-DF2": -2.11, "RPBE": -1.36, "ωB97M-V": -2.51}], "agreement": {"margin": 0.03, "all methods but RPBE": {"on_each_member's_sign": {"agree": 2, "disagree": 0}, "on_each_pair's_order": {"agree": 1, "disagree": 0}}, "all methods": {"on_each_member's_sign": {"agree": 1, "disagree": 1}, "on_each_pair's_order": {"agree": 1, "disagree": 0}}, "HSE06-D3(BJ) against r²SCAN+rVV10": {"on_each_member's_sign": {"agree": 2, "disagree": 0}, "on_each_pair's_order": {"agree": 1, "disagree": 0}, "mean_difference": 0.04, "mean_absolute_difference_as_percent_of_the_mean_size": 4.9, "mean_absolute_difference_in_changes_between_members_as_percent_of_their_mean_size": 6.9}, "rev-vdW-DF2 against r²SCAN+rVV10": {"on_each_member's_sign": {"agree": 2, "disagree": 0}, "on_each_pair's_order": {"agree": 1, "disagree": 0}, "mean_difference": 0.245, "mean_absolute_difference_as_percent_of_the_mean_size": 17.0, "mean_absolute_difference_in_changes_between_members_as_percent_of_their_mean_size": 10.3}, "ωB97M-V against r²SCAN+rVV10": {"on_each_member's_sign": {"agree": 2, "disagree": 0}, "on_each_pair's_order": {"agree": 1, "disagree": 0}, "mean_difference": -0.015, "mean_absolute_difference_as_percent_of_the_mean_size": 2.4, "mean_absolute_difference_in_changes_between_members_as_percent_of_their_mean_size": 3.4}, "RPBE against r²SCAN+rVV10": {"on_each_member's_sign": {"agree": 1, "disagree": 1}, "on_each_pair's_order": {"agree": 1, "disagree": 0}, "mean_difference": 0.85, "mean_absolute_difference_as_percent_of_the_mean_size": 59.0, "mean_absolute_difference_in_changes_between_members_as_percent_of_their_mean_size": 24.5}}}, {"quantity": "the reaction energy, in eV", "methods_and_checks": ["A model of a step in thermal atomic layer etching. Materials and reagents are varied systematically, so this pair needn't be a known or workable etch. A star marks what is bound to the surface. Each gas is the one written molecule, though some would condense or form dimers, as those of Al and Ga do strongly. Plane-wave PAW DFT on slabs in the DFT code, with no zero-point terms. A learned potential proposed the structures, r²SCAN+rVV10 converged them, and any other method is a single point on those. This sort of step hasn't been checked against measurements on surfaces. RPBE has no dispersion term, so can put a state that dispersion binds, as it does a large adsorbed molecule, far too high. The methods' agreement is therefore also counted without it. A search with twice the effort and another seed led DFT to a highest saddle or a product over 0.1 eV lower in 8 of 28 repeated cases (by up to 1.19 eV), and to another sort of outcome in 3. On bare oxides alone, it found a lower one in 4 of 7. Products in which the halogen has also taken the site of one of the surface's O weren't sought, so the series leave out the few that turned up. "], "members": [{"member": "C", "note": "O* + CF₄ → O–CF₃* + F*. The ligand lands beside the reacting atom.", "r²SCAN+rVV10": -3.43, "HSE06-D3(BJ)": -3.23, "rev-vdW-DF2": -3.16, "RPBE": -2.52, "ωB97M-V": -3.47}, {"member": "S", "note": "O* + SF₄ → O–SF₃* + F*. It's to the lowest product that was found, and not the path's own. In that product the ligand is mainly on another metal atom than the reacting one. Its own record lists a doubt.", "r²SCAN+rVV10": -4.05, "HSE06-D3(BJ)": -3.92, "rev-vdW-DF2": -3.71, "RPBE": -2.99, "ωB97M-V": -4.06}, {"member": "Si", "note": "O* + SiF₄ → O–SiF₃* + F*. It's to the lowest product that was found, and not the path's own. In that product the ligand is mainly on another metal atom than the reacting one. Its own record lists a doubt.", "r²SCAN+rVV10": -3.06, "HSE06-D3(BJ)": -3.04, "rev-vdW-DF2": -2.76, "RPBE": -2.09, "ωB97M-V": -3.18}], "agreement": {"margin": 0.03, "all methods but RPBE": {"on_each_member's_sign": {"agree": 3, "disagree": 0}, "on_each_pair's_order": {"agree": 3, "disagree": 0}}, "all methods": {"on_each_member's_sign": {"agree": 3, "disagree": 0}, "on_each_pair's_order": {"agree": 3, "disagree": 0}}, "HSE06-D3(BJ) against r²SCAN+rVV10": {"on_each_member's_sign": {"agree": 3, "disagree": 0}, "on_each_pair's_order": {"agree": 3, "disagree": 0}, "mean_difference": 0.117, "mean_absolute_difference_as_percent_of_the_mean_size": 3.3, "mean_absolute_difference_in_changes_between_members_as_percent_of_their_mean_size": 18.2}, "rev-vdW-DF2 against r²SCAN+rVV10": {"on_each_member's_sign": {"agree": 3, "disagree": 0}, "on_each_pair's_order": {"agree": 3, "disagree": 0}, "mean_difference": 0.303, "mean_absolute_difference_as_percent_of_the_mean_size": 8.6, "mean_absolute_difference_in_changes_between_members_as_percent_of_their_mean_size": 7.1}, "ωB97M-V against r²SCAN+rVV10": {"on_each_member's_sign": {"agree": 3, "disagree": 0}, "on_each_pair's_order": {"agree": 3, "disagree": 0}, "mean_difference": -0.0567, "mean_absolute_difference_as_percent_of_the_mean_size": 1.6, "mean_absolute_difference_in_changes_between_members_as_percent_of_their_mean_size": 11.1}, "RPBE against r²SCAN+rVV10": {"on_each_member's_sign": {"agree": 3, "disagree": 0}, "on_each_pair's_order": {"agree": 3, "disagree": 0}, "mean_difference": 0.98, "mean_absolute_difference_as_percent_of_the_mean_size": 27.9, "mean_absolute_difference_in_changes_between_members_as_percent_of_their_mean_size": 15.2}}}]}